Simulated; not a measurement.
{"formula": "ZrNb3O6", "space_group": "R-3", "property": "infrared spectrum", "method": {"name": "r²SCAN, from the harmonic vibrations at Γ and the Born charges", "program": "dft", "known_error": "In our tests of r²SCAN on 200 measured infrared and Raman lines of 41 crystals, half of the frequencies were within 1.6% and nine in ten within 7%, soft ones worst, but no intensity was compared with a measurement."}, "notes": ["By symmetry, the optical modes are 10Ag + 10Eg, seen in Raman spectra alone; and 9Au + 9Eu, seen in infrared spectra alone.", "Only a few kinds of bond are examined in naming a mode's motion, so it may also stretch others.", "The lines are at their harmonic, transverse frequencies. Stability away from Γ wasn't calculated. Intensities are areas, averaged over directions and for a mole of the formula as it's written. A relative one has the largest as 100, and is null where symmetry forbids the line. Brackets give the direction of the field that is absorbed. Only the main shares of the kinetic energy are given.", "The remaining notes are on the crystal's structure and ground state.", "The gap in r²SCAN is typically 20 to 30% too narrow, by our tests."], "values": {"infrared_active_lines": 18, "strongest_line_cm-1": 640, "its_intensity_km_per_mol": 5057, "total_intensity_km_per_mol": 12382, "highest_polar_longitudinal_frequency_cm-1": 775, "lines": [{"frequency_cm-1": 123, "symmetry": "Ag", "relative_intensity": null, "raman_active": true, "kinetic_energy": "Nb 57%, O 41%"}, {"frequency_cm-1": 145, "symmetry": "Eg", "relative_intensity": null, "raman_active": true, "kinetic_energy": "Nb 46%, Zr 37%, O 16%"}, {"frequency_cm-1": 161, "symmetry": "Ag", "relative_intensity": null, "raman_active": true, "kinetic_energy": "Zr 65%, O 18%, Nb 17%"}, {"frequency_cm-1": 185, "symmetry": "Eg", "relative_intensity": null, "raman_active": true, "kinetic_energy": "Nb 67%, Zr 24%"}, {"frequency_cm-1": 185, "symmetry": "Eu (⊥ c)", "relative_intensity": 6, "raman_active": false, "kinetic_energy": "Nb 51%, Zr 39%"}, {"frequency_cm-1": 203, "symmetry": "Au (∥ c)", "relative_intensity": 2, "raman_active": false, "kinetic_energy": "Nb 62%, Zr 31%"}, {"frequency_cm-1": 228, "symmetry": "Ag", "relative_intensity": null, "raman_active": true, "kinetic_energy": "O 52%, Nb 44%"}, {"frequency_cm-1": 233, "symmetry": "Eg", "relative_intensity": null, "raman_active": true, "kinetic_energy": "Nb 82%"}, {"frequency_cm-1": 235, "symmetry": "Eu (⊥ c)", "relative_intensity": 3, "raman_active": false, "kinetic_energy": "O 87%"}, {"frequency_cm-1": 239, "symmetry": "Au (∥ c)", "relative_intensity": 0, "raman_active": false, "kinetic_energy": "Nb 57%, Zr 24%, O 19%"}, {"frequency_cm-1": 266, "symmetry": "Eg", "relative_intensity": null, "raman_active": true, "kinetic_energy": "O 60%, Nb 36%"}, {"frequency_cm-1": 273, "symmetry": "Eu (⊥ c)", "relative_intensity": 3, "raman_active": false, "kinetic_energy": "Nb 60%, Zr 25%, O 16%"}, {"frequency_cm-1": 277, "symmetry": "Au (∥ c)", "relative_intensity": 2, "raman_active": false, "kinetic_energy": "O 67%, Nb 30%"}, {"frequency_cm-1": 292, "symmetry": "Ag", "relative_intensity": null, "raman_active": true, "kinetic_energy": "Nb 73%, O 17%"}, {"frequency_cm-1": 303, "symmetry": "Eg", "relative_intensity": null, "raman_active": true, "kinetic_energy": "O 48%, Nb 35%, Zr 17%"}, {"frequency_cm-1": 305, "symmetry": "Eu (⊥ c)", "relative_intensity": 4, "raman_active": false, "kinetic_energy": "Nb 84%"}, {"frequency_cm-1": 315, "symmetry": "Au (∥ c)", "relative_intensity": 2, "raman_active": false, "kinetic_energy": "Nb 51%, O 35%"}, {"frequency_cm-1": 340, "symmetry": "Ag", "relative_intensity": null, "raman_active": true, "kinetic_energy": "Nb 57%, O 34%"}, {"frequency_cm-1": 370, "symmetry": "Au (∥ c)", "relative_intensity": 0, "raman_active": false, "kinetic_energy": "O 76%, Nb 21%", "motion": "stretches Nb–O"}, {"frequency_cm-1": 370, "symmetry": "Eu (⊥ c)", "relative_intensity": 23, "raman_active": false, "kinetic_energy": "O 87%", "motion": "stretches Zr–O and Nb–O"}, {"frequency_cm-1": 381, "symmetry": "Eg", "relative_intensity": null, "raman_active": true, "kinetic_energy": "O 93%", "motion": "stretches Zr–O"}, {"frequency_cm-1": 403, "symmetry": "Ag", "relative_intensity": null, "raman_active": true, "kinetic_energy": "O 72%, Nb 26%", "motion": "stretches Nb–O"}, {"frequency_cm-1": 408, "symmetry": "Eu (⊥ c)", "relative_intensity": 8, "raman_active": false, "kinetic_energy": "O 84%", "motion": "stretches Nb–O"}, {"frequency_cm-1": 415, "symmetry": "Ag", "relative_intensity": null, "raman_active": true, "kinetic_energy": "O 93%", "motion": "stretches Zr–O"}, {"frequency_cm-1": 421, "symmetry": "Au (∥ c)", "relative_intensity": 31, "raman_active": false, "kinetic_energy": "O 84%", "motion": "stretches Nb–O"}, {"frequency_cm-1": 431, "symmetry": "Eg", "relative_intensity": null, "raman_active": true, "kinetic_energy": "O 72%, Nb 23%", "motion": "stretches Nb–O"}, {"frequency_cm-1": 446, "symmetry": "Ag", "relative_intensity": null, "raman_active": true, "kinetic_energy": "O 83%", "motion": "stretches Nb–O"}, {"frequency_cm-1": 447, "symmetry": "Au (∥ c)", "relative_intensity": 1, "raman_active": false, "kinetic_energy": "O 98%", "motion": "stretches Zr–O"}, {"frequency_cm-1": 449, "symmetry": "Eu (⊥ c)", "relative_intensity": 8, "raman_active": false, "kinetic_energy": "O 94%", "motion": "stretches Nb–O"}, {"frequency_cm-1": 451, "symmetry": "Eg", "relative_intensity": null, "raman_active": true, "kinetic_energy": "O 97%", "motion": "stretches Nb–O"}, {"frequency_cm-1": 511, "symmetry": "Eu (⊥ c)", "relative_intensity": 19, "raman_active": false, "kinetic_energy": "O 97%", "motion": "stretches Nb–O"}, {"frequency_cm-1": 524, "symmetry": "Ag", "relative_intensity": null, "raman_active": true, "kinetic_energy": "O 92%", "motion": "stretches Nb–O"}, {"frequency_cm-1": 535, "symmetry": "Eg", "relative_intensity": null, "raman_active": true, "kinetic_energy": "O 96%", "motion": "stretches Nb–O"}, {"frequency_cm-1": 541, "symmetry": "Au (∥ c)", "relative_intensity": 32, "raman_active": false, "kinetic_energy": "O 96%", "motion": "stretches Nb–O"}, {"frequency_cm-1": 638, "symmetry": "Eg", "relative_intensity": null, "raman_active": true, "kinetic_energy": "O 96%", "motion": "stretches Nb–O and Zr–O"}, {"frequency_cm-1": 640, "symmetry": "Eu (⊥ c)", "relative_intensity": 100, "raman_active": false, "kinetic_energy": "O 96%", "motion": "stretches Zr–O and Nb–O"}, {"frequency_cm-1": 753, "symmetry": "Au (∥ c)", "relative_intensity": 1, "raman_active": false, "kinetic_energy": "O 98%", "motion": "stretches Nb–O and Zr–O"}, {"frequency_cm-1": 775, "symmetry": "Ag", "relative_intensity": null, "raman_active": true, "kinetic_energy": "O 98%", "motion": "stretches Nb–O and Zr–O"}]}, "structure": {"cell": {"a": 8.179, "c": 14.559}, "sites": [["Zr", "6c", 0, 0, 0.2232], ["Nb", "18f", 0.0217, 0.2094, 0.4224], ["O", "18f", 0.0219, 0.2042, 0.6722], ["O", "18f", 0.0799, 0.503, 0.8302]], "relaxed_in": "r²SCAN", "starting_structure": "a guess, made by putting other elements into another crystal's structure, and relaxing or resizing it with learned potentials"}, "ground_state": {"method": "r²SCAN", "program": "dft", "energy_above_hull_meV_per_atom": 0, "magnetic_order": "none"}, "notes_on_the_results": {"notes": ["The Born charges, as means over directions and each element's atoms, are 6.14 for Zr, 2.94 for Nb and −2.49 for O. A line's dipole needn't follow from the mean Born charges, since their principal values run from 1.83 to 3.86 for Nb and from −5.51 to −0.79 for O."]}, "run_times": {"this_property": ["r²SCAN DFPT Γ-point phonons, permittivity and Born charges with their ground state (20 atoms, 80 k-points, further k-points of its own for the field's response): 71 s on 16 vCPUs (AMD EPYC)."]}}